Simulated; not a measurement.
{"formula": "Tl2TiS3", "space_group": "P2_1/m", "property": "effective masses", "method": {"name": "r²SCAN+rVV10 without spin–orbit coupling or phonons, as the bare bands' conductivity masses, averaged over each edge's carriers at 300 K", "program": "The DFT code and BoltzTraP2 26.3.1"}, "notes": ["The layers lie in the ab plane.", "A carrier's mass is the harmonic mean over directions.", "The distance to the next band is the least at one k-point, among the states within 0.1 eV of the edge.", "Spin–orbit coupling on its heavy atoms can change the masses markedly.", "Coordinates of k are in the reciprocal axes of the conventional cell."], "caution": "Some of these results are doubtful; see the notes after them.", "structure": {"cell": {"a": 7.779, "b": 3.593, "c": 10.089, "beta": 98.72}, "sites": [["Tl", "2e", 0.0701, 0.25, 0.1566], ["Tl", "2e", 0.7442, 0.25, 0.504], ["Ti", "2e", 0.4062, 0.25, 0.8373], ["S", "2e", 0.1421, 0.25, 0.6957], ["S", "2e", 0.4614, 0.25, 0.2786], ["S", "2e", 0.6817, 0.25, 0.0179]], "relaxed_in": "r²SCAN+rVV10", "starting_structure": "a guess, made by putting other elements into another crystal's structure, and relaxing or resizing it with learned potentials"}, "values": {"electron_mass_mₑ": 1.7, "electron_masses_by_direction_mₑ": {"along b": 0.77, "at 5° from [10−1]": 2.8, "at 10° from [101]": 13}, "electron_mass_within_layers_mₑ": 1.3, "electron_density_of_states_mass_mₑ": 3.1, "effective_density_of_conduction_states_at_300_K_per_cm3": 1.4e+20, "conduction_bottom_at": "near k = (0.22, 0, 0.25)", "distance_to_the_next_conduction_band_eV": 0.06, "hole_mass_mₑ": 0.47, "hole_masses_by_direction_mₑ": {"at 15° from a": 0.19, "along b": 2.0, "at 15° from the normal to the ab plane": 2.2}, "hole_mass_within_layers_mₑ": 0.36, "hole_density_of_states_mass_mₑ": 1.1, "effective_density_of_valence_states_at_300_K_per_cm3": 2.8e+19, "valence_top_at": "zone-boundary point k = (0.5, 0, −0.5)", "distance_to_the_next_valence_band_eV": 0.39}, "ground_state": {"method": "r²SCAN+rVV10", "program": "dft", "energy_above_hull_meV_per_atom": 2, "magnetic_order": "none"}, "notes_on_the_results": {"notes": ["The gap of these bands, 0.50 eV, is well under HSE06's with spin–orbit coupling, 0.94, so a light band's mass is probably too light.", "The remaining notes are on the crystal's structure and ground state.", "An estimate puts this formula's other structure higher. It rests on a stored DFT result in the DFT code's r²SCAN, shifted by a fit to the scale of the DFT code's r²SCAN+rVV10. Only the shift depends on a structure that a learned potential relaxed.", "In r²SCAN+rVV10, a gap as narrow as this crystal's is often half the real one, or less."], "on_the_method": {"known_error": "These bands' gap is far from HSE06's, which our tests don't cover, and a light band's mass can then be off by a factor of two or more."}}, "run_times": {"this_property": ["r²SCAN+rVV10 single point with band energies, 6 runs (12 atoms, 84 k-points): from 11 s (bands at 254 k-points) to 22 s (bands at 294 k-points) on 16 vCPUs, summing to 1.7 min.", "r²SCAN+rVV10 single point with band energies (12 atoms, 84 k-points, bands at 1 k-point): 17 s on 4 vCPUs (Intel Xeon).", "BoltzTraP2, band interpolation and Boltzmann transport (12 atoms, 6 bands, 701 irreducible k-points): 26 s on 4 vCPUs (Intel Xeon).", "Together these used 30 vCPU-minutes."]}}